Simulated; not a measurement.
{"property": "cleavage with guests", "host": "Rh", "host_structure": "fcc", "plane": "(1 1 1)", "guest": "Co on Rh sites", "coverage": "4.0 per nm², which is 1 in 4 of the plane's own cells", "series": ["The cleavage of fcc Rh on (1 1 1), with guests on Rh sites, 1 in 4 cells", "The cleavage of fcc Rh on (1 1 1), with Co on Rh sites"], "definition": "The guests lie in an ordered sheet at the cut. The work of separation is the energy to part the crystal at a cut, per unit area, and so is the sum of the two new faces' energies. The rigid one moves the two sides apart with no atom relaxed, and the traction is its slope with the opening. The relaxed work's change for each guest is the guest's energy on the new face less that in the crystal, which is the segregation energy in Rice and Wang's theory of embrittlement. A negative one weakens the crystal. The number of guests is fixed, as in a fast fracture, and every cell is neutral. The relaxed work takes them from their lowest form in the crystal to their lowest on a face, and the rigid one parts the crystal as it has relaxed around them. The rigid values are those of one cut. The cut one layer further along, or one that leaves the guests on the other half, can be weaker. Other defects of the same atoms in the crystal, such as an interstitial guest beside a vacancy, weren't searched, and may be lower. The z axis is the plane's normal, so a slab's upper face is (1 1 1).", "method": "r²SCAN in VASP 6.6.1 (a patched build), on 28 sites that are 15.4 Å thick, in a cell of 5.37 × 5.37 Å at 60°, with about 12.5 Å of vacuum once they're apart. The learned potential PET-MAD ranked the plane's cuts, of which r²SCAN's lowest was taken, and searched the clean faces for a reconstruction in this cell. It then relaxed the guest from the faces' outermost Rh sites, and from each sort of Rh site in the crystal, in 22 relaxations. r²SCAN relaxed the lowest forms, and every value and structure here is DFT's. In the crystal the plane's lattice and the cell's lean were held, and its height relaxed on the coarser mesh, so the traction at no opening isn't quite zero. The guest started from 6 and 2 μB, which VASP spreads over all its valence electrons, so that its d shell gets under half. In the guest's relaxations, the host's own atoms were given moments only on a face whose clean form has some. Proposed forms in which a layer peels off, or a whole dense plane of a clean face slides onto other sites, were left out, since in a metastable crystal they begin another phase. The slab's middle, with 4 of its atoms, was held as in the crystal. The rest was relaxed on 25 k-points, and the energy is on 75 k-points, with Methfessel–Paxton smearing of 0.16 eV and, where its faces differ, a dipole correction. A relaxation had that only if the slab has a gap and its two vacuum levels differ by over 1 eV. The closed cell has the same points in the plane, and its cut was opened by lengthening its third vector, with fewer points along that as it opens, which can move the curve's tail by up to 3% of the work. All values are from plane waves to 600 eV and the PAW datasets Rh_sv_GW and Co_sv_GW. Stresses were corrected for the basis's Pulay stress. Moments, parallel on each face, were tried on any d elements among the atoms that lose bonds. A magnetic state is given if it's over 4 meV lower, so where moments are just setting in, a traction can be too high by a few per cent of the peak. PBEsol, RPBE and r²SCAN+rVV10 repeated the key energies, and the traction at r²SCAN's peak, as single points on its structures, strained to their own lattices, but for r²SCAN+rVV10, which is on r²SCAN's. The other functionals had the starting moments of r²SCAN's magnetic states, and tried no others. Bader's charges are from critic2. Neighbours are listed out to 3.28 Å, or to 1.22 times the nearest one's distance if that is more, and gaps are those on the k-mesh. There is no spin–orbit coupling, zero-point motion or temperature.", "known_errors": "On the cases calculated so far, the main method missed its check against published measurements, most of them taken from abstracts or at second hand: against solutes' measured enthalpies of segregation to elements' surfaces, the sign was right in 63 of 69. The size was off by 85% (0.33 eV) at the median of 30, and typically 1.7 times the measured one, and the order was right in 87% of the pairs whose measurements differ by over 30%. In a few tests, a finer k-mesh, a thicker slab or single points in a second code, our DFT code, moved a guest's change in the relaxed work by about 0.01 eV, or under 1% of its cell's work. A harder search of 9 random cases moved none by over 0.01 eV. Those forms are included, but a face, or a guest on a site, may have a lower one too. The changes in the rigid work and the traction depend far more on the guest's form, and on how it lies to the cut: with N in AlN, two equally low forms give the first as 0.0 and −1.0 eV. ", "doubts": ["Some of these results are doubtful; see the notes after them."], "change_in_the_relaxed_work_eV_per_guest": {"r2SCAN": -0.08, "PBEsol": 0.0, "RPBE": 0.01, "r2SCAN+rVV10": -0.11}, "agreement_on_that_change": "A method is within 0.03 eV of zero, so the sign is unsure. The methods span 0.12 eV, or 240% of their mean size.", "change_in_the_relaxed_work_percent": {"r2SCAN": -1.1, "PBEsol": 0.0, "RPBE": 0.2, "r2SCAN+rVV10": -1.4}, "change_in_the_rigid_work_eV_per_guest": {"r2SCAN": -0.06, "PBEsol": 0.04, "RPBE": 0.04, "r2SCAN+rVV10": -0.1}, "change_in_the_peak_traction_percent": {"r2SCAN": -1.6, "PBEsol": -1.6, "RPBE": -1.3, "r2SCAN+rVV10": -1.8}, "agreement_on_the_traction's_change": "A method is within 1.5 percentage points of zero, so the sign is unsure. The methods span 0.5 percentage points, or 32% of their mean size.", "relaxed_work_of_separation_J_per_m2": {"with_guests": {"r2SCAN": 4.49, "PBEsol": 4.9, "RPBE": 3.66, "r2SCAN+rVV10": 5.25}, "clean": {"r2SCAN": 4.54, "PBEsol": 4.91, "RPBE": 3.65, "r2SCAN+rVV10": 5.32}}, "peak_traction_GPa": {"with_guests": {"r2SCAN": 34.0, "PBEsol": 37.2, "RPBE": 29.4, "r2SCAN+rVV10": 36.4}, "clean": {"r2SCAN": 34.5, "PBEsol": 37.8, "RPBE": 29.8, "r2SCAN+rVV10": 37.1}}, "cut": {"bonds_broken_in_the_cell": "12 Rh–Rh of 2.69 Å", "outermost_atoms": "4 Rh on both faces", "gap_between_its_atomic_planes_ang": 2.19}, "perfect_crystal_r2SCAN": {"space_group": "Fm-3m (225)", "conventional_cell_to_which_the_indices_refer": {"a_ang": 3.8}, "atoms": [{"element": "Rh", "neighbours_ang": "12 Rh at 2.687", "bader_charge_e": 0.0}]}, "guest_in_the_crystal_r2SCAN": {"distance_from_the_cut's_middle_ang": 1.08, "neighbours_ang": "6 Rh at 2.660, 6 Rh at 2.687", "bader_charge_e": 0.52, "moment_muB": 2.28, "expansion_along_the_normal_on_the_coarser_mesh_ang": -0.01, "that_on_the_finer_mesh_estimated_from_its_remaining_stress_ang": -0.04, "starts_on_the_coarser_mesh": [{"start": "one of the search's, from 6 μB on the guest", "ended": "as the one given"}, {"start": "one of the search's, from 2 μB on the guest", "energy_eV": 0.0}], "structure": {"cell_ang": [[5.374, 0.0, 0.0], [2.687, 4.654, 0.0], [-2.687, -1.551, 15.344]], "atoms_ang": ["Rh 1.344 0.776 1.081", "Rh 2.688 1.552 3.277", "Rh 4.031 2.327 5.478", "Rh 5.375 3.103 7.675", "Rh 6.718 3.879 9.856", "Rh 8.065 4.656 12.084", "Rh 2.691 3.101 1.068", "Rh 4.031 3.878 3.277", "Rh 5.375 4.654 5.477", "Rh 6.718 5.429 7.675", "Rh 8.062 6.205 9.876", "Rh 9.405 6.977 12.084", "Rh 10.749 7.757 14.248", "Rh 4.031 0.780 1.068", "Rh 5.374 1.552 3.277", "Rh 6.718 2.328 5.477", "Rh 8.061 3.103 7.675", "Rh 9.405 3.879 9.876", "Rh 10.745 4.656 12.084", "Rh 12.092 5.430 14.248", "Rh 5.371 3.101 1.068", "Rh 6.718 3.879 3.296", "Rh 8.061 4.654 5.477", "Rh 9.405 5.430 7.674", "Rh 10.748 6.205 9.876", "Rh 12.092 6.981 12.071", "Rh 13.436 7.757 14.248", "Co 9.405 5.430 14.248"]}}, "guest_on_a_face_r2SCAN": {"face": "upper", "height_over_the_host's_outermost_atom_ang": -0.06, "neighbours_ang": "3 Rh at 2.590, 6 Rh at 2.688", "bader_charge_e": 0.45, "moment_muB": 2.3, "work_function_eV": {"upper_face": 4.99, "lower_face": 5.13}, "moment_muB_per_cell": 6.46, "starts_on_the_coarser_mesh": [{"start": "one of the search's, from 6 μB on the guest", "ended": "as the one given"}, {"start": "one of the search's, from 2 μB on the guest", "energy_eV": 0.0}], "structure": {"cell_ang": [[5.374, 0.0, 0.0], [2.687, 4.654, 0.0], [0.0, 0.0, 25.7]], "atoms_ang": ["Rh 1.344 0.775 6.286", "Rh 2.688 1.551 8.440", "Rh 4.031 2.327 10.623", "Rh 5.374 3.102 12.832", "Rh 6.718 3.878 15.009", "Rh 8.063 4.655 17.237", "Rh 2.686 3.103 6.290", "Rh 4.031 3.877 8.440", "Rh 5.374 4.654 10.619", "Rh 6.718 5.429 12.832", "Rh 8.061 6.206 15.041", "Rh 9.405 6.979 17.237", "Rh 10.752 7.755 19.378", "Rh 4.031 0.774 6.290", "Rh 5.374 1.551 8.440", "Rh 6.718 2.326 10.619", "Rh 8.061 3.102 12.832", "Rh 9.405 3.877 15.041", "Rh 10.747 4.655 17.237", "Rh 12.092 5.433 19.378", "Rh 5.375 3.103 6.290", "Rh 6.718 3.878 8.442", "Rh 8.062 4.654 10.619", "Rh 9.405 5.429 12.832", "Rh 10.749 6.206 15.041", "Rh 12.092 6.981 17.221", "Rh 13.432 7.755 19.378", "Co 9.405 5.429 19.313"]}}, "clean_slab_r2SCAN": {"work_function_eV": 5.12, "largest_move_from_the_crystal's_sites_ang": 0.05}, "rigid_opening_with_guests_r2SCAN": {"columns": ["opening_ang", "energy_J_per_m2", "traction_GPa", "largest_moment_muB"], "rows": ["0 | 0.0 | 0.31 | 2.28", "0.25 | 0.447 | 28.5 | 2.37", "0.45 | 1.088 | 34.0 | 2.36", "0.65 | 1.76 | 32.2 | 2.36", "0.9 | 2.465 | 26.6 | 2.37", "1.4 | 3.498 | 14.8 | 2.32", "2.2 | 4.222 | 5.1 | 2.31", "apart | 4.552 | – | 2.3"]}, "rigid_opening_clean_r2SCAN": {"columns": ["opening_ang", "energy_J_per_m2", "traction_GPa"], "rows": ["0 | 0.0 | 0.17", "0.25 | 0.437 | 29.2", "0.45 | 1.093 | 34.5", "0.65 | 1.77 | 32.6", "0.9 | 2.513 | 26.8", "1.4 | 3.545 | 15.1", "2.2 | 4.276 | 4.88", "apart | 4.594 | –"]}, "notes_on_the_results": {"doubts": ["r²SCAN gave the host's atoms at the faces moments of up to 0.67 μB, though the crystal isn't a magnet. It tends to overstate metals' magnetism."]}, "run_times": ["r²SCAN relaxation of the crystal, in VASP (1 atoms): 168 s on 16 vCPUs (AMD EPYC).", "a search of cuts and their faces on the learned potential PET-MAD (7 atoms): 60 s on 16 vCPUs (Intel Xeon).", "r²SCAN relaxation of a slab, in VASP (7 atoms): 399 s on 16 vCPUs (AMD EPYC).", "r²SCAN trial of moments, in VASP (7 atoms): 632 s on 16 vCPUs (AMD EPYC).", "r²SCAN relaxation of a slab, from a shake, in VASP (7 atoms): 745 s on 16 vCPUs (AMD EPYC).", "a search of faces in a wider cell on the learned potential PET-MAD (28 atoms): 215 s on 16 vCPUs (AMD EPYC).", "r²SCAN relaxation of a slab, in VASP, 3 runs (28 atoms): 482 to 3,483 s each on 32 vCPUs (AMD EPYC, Intel Xeon).", "r²SCAN trial of moments, in VASP (28 atoms): 1,344 s on 32 vCPUs (AMD EPYC).", "r²SCAN relaxation of a slab, from a shake, in VASP (28 atoms): 6,677 s on 32 vCPUs (AMD EPYC).", "a search of a guest's sites on the learned potential PET-MAD (28 atoms): 88 s on 16 vCPUs (AMD EPYC).", "r²SCAN single point of the closed cell, in VASP, 3 runs (28 atoms): 384 to 2,119 s each on 32 vCPUs (AMD EPYC, Intel Xeon).", "r²SCAN single point of a slab, in VASP, 4 runs (28 atoms): 1,616 to 6,881 s each on 32 vCPUs (AMD EPYC, Intel Xeon).", "r²SCAN single point of a partly opened cut, in VASP, 12 runs (28 atoms): 842 to 21,505 s each on 32 vCPUs (AMD EPYC).", "PBEsol relaxation of the crystal, in VASP (1 atoms): 27 s on 16 vCPUs (AMD EPYC).", "PBEsol single point of the closed cell, in VASP, 2 runs (28 atoms): 501 to 1,808 s each on 32 vCPUs (AMD EPYC).", "PBEsol single point of a slab, in VASP, 6 runs (28 atoms): 475 to 3,827 s each on 32 vCPUs (AMD EPYC).", "PBEsol single point of a partly opened cut, in VASP, 2 runs (28 atoms): 564 to 2,435 s each on 32 vCPUs (AMD EPYC).", "RPBE relaxation of the crystal, in VASP (1 atoms): 35 s on 16 vCPUs (AMD EPYC).", "RPBE single point of the closed cell, in VASP, 2 runs (28 atoms): 401 to 1,418 s each on 32 vCPUs (AMD EPYC).", "RPBE single point of a slab, in VASP, 4 runs (28 atoms): 646 to 2,834 s each on 32 vCPUs (AMD EPYC, Intel Xeon).", "RPBE single point of a partly opened cut, in VASP, 2 runs (28 atoms): 758 to 2,807 s each on 32 vCPUs (AMD EPYC, Intel Xeon).", "r²SCAN+rVV10 single point of the closed cell, in VASP, 2 runs (28 atoms): 573 to 2,906 s each on 32 vCPUs (AMD EPYC).", "r²SCAN+rVV10 single point of a slab, in VASP, 4 runs (28 atoms): 882 to 5,641 s each on 32 vCPUs (AMD EPYC, Intel Xeon).", "r²SCAN+rVV10 single point of a partly opened cut, in VASP, 2 runs (28 atoms): 1,178 to 3,939 s each on 32 vCPUs (AMD EPYC, Intel Xeon).", "r²SCAN relaxation of the crystal with its guest, in VASP, 2 runs (28 atoms): 3,074 to 3,572 s each on 32 vCPUs (AMD EPYC, Intel Xeon)."]}